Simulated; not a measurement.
{"formula": "CePSe", "space_group": "C2/m", "property": "Bader charges", "method": {"name": "r²SCAN, with Bader's analysis of the density", "program": "our DFT code", "known_error": "In our tests on over 100 crystals, our DFT code's and VASP's mean charges of an element differed by 0.01 e in the median, and by about 0.3 e at most, in perchlorates, where our DFT code's match a calculation with all the electrons."}, "notes": ["A Bader charge is not an oxidation state: in a salt it's usually smaller, and in an alloy it also counts how the atoms share the space.", "Our own script averages the atoms' charges, and gives any maximum of the density on a bond between two like atoms of a non-metal or metalloid to those atoms.", "The remaining notes are on the crystal's structure and ground state.", "r²SCAN leaves the 4f electron of trivalent Ce at the Fermi level, which can make an insulator a metal. A partly filled 4f shell has several states in r²SCAN, and a calculation can end in one that is up to 0.1 eV per atom above the lowest.", "r²SCAN can give a metal moments that are too large, or that the real one lacks, and can choose the wrong order."], "caution": "Some of these results are doubtful; see the notes after them.", "values": {"mean_charges_e": null}, "structure": {"cell": {"a": 18.346, "b": 5.702, "c": 5.795, "beta": 107.45}, "sites": [["Ce", "4i", 0.1061, 0, 0.345], ["Ce", "4i", 0.3802, 0, 0.1397], ["P", "8j", 0.247, 0.1992, 0.6836], ["Se", "4i", 0.0705, 0, 0.8157], ["Se", "4i", 0.4389, 0, 0.6917]], "relaxed_in": "r²SCAN", "starting_structure": "a guess, made by putting other elements into another crystal's structure, and relaxing or resizing it with learned potentials"}, "ground_state": {"method": "r²SCAN", "program": "our DFT code", "energy_above_hull_meV_per_atom": 0, "magnetic_order": "ferromagnetic", "kind_of_order_is_decided_in_this_method": false}, "notes_on_the_results": {"notes": ["A run for this analysis departs from the ground state's: a moment differs by 1.97 μB. So one of the two isn't converged, or they are in different states. For that reason its figures, which follow, don't count as the crystal's values.", "Bader charges, in e, as each element's mean: Ce +1.74, P −0.57 and Se −1.18.", "The atoms' regions have mean volumes, in Å³, of: Ce 20.1, P 22.9 and Se 29.2.", "The remaining notes are on the crystal's structure and ground state.", "The crystal's relaxation began in space group Imma with 12 atoms in the primitive cell, and didn't keep that symmetry.", "Learned potentials relaxed some other structures of this formula and put them higher, and DFT didn't calculate them, so one may still be lower.", "The magnetic order is undecided, since the lowest states are too close to rank with confidence.", "The ground state's bands, in r²SCAN, touch or overlap only slightly, and that functional can close a real gap."]}, "run_times": {"this_property": ["Our DFT code, r²SCAN single point with Bader charges, with its SCF unconverged (24 atoms, 144 k-points, spin-polarised): 18 min on 16 vCPUs (Intel Xeon).", "Our DFT code, r²SCAN single point with Bader charges (24 atoms, 144 k-points, spin-polarised): 42 min on 32 vCPUs (Intel Xeon).", "Together these used 27 vCPU-hours."]}}